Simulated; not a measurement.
{"series": "Cu clusters on bare α-Al₂O₃(0001)", "what_changes": "the number of atoms", "about": "These values are gathered from the members' own records, and the series may have further members that aren't given here. A pair of members is compared in the methods that have both. The methods disagree on it if two put it in opposite orders, each by more than any stated margin, and it's otherwise too close to tell if one is within that margin. Signs are counted likewise. A percentage is null where the mean size is within the margin. Agreement between methods doesn't show that they're right.", "quantities": [{"quantity": "binding of the last atom, against a lone adatom, in eV", "methods_and_checks": ["Slab DFT in our DFT code, on the lowest flat and heaped clusters that a search with learned potentials and DFT found. Each semilocal method relaxed those, and any hybrid's or VASP's values are single points. A positive binding is a gain. One that breaks or much stretches a bond of the slab counts as reacted, and is used only where no other was found, or where most clusters react. A cluster is heaped if an atom sits on top of others, or stands over 1.2 Å above one and clearly further from the slab, so an upright one counts. Any other is called flat, and can be tilted, puckered or even three-dimensional. Either may be a saddle. This method missed our own marks against measurements. In r²SCAN+rVV10, dimers' binding on metals had a median error of 47% (0.09 eV; always guessing the measured median gives 34%), too strong in 6 of 14, with the right sign in 10 of 11 changes over 0.1 eV. Lone atoms' binding, nearly all on metals, had a median error of 26% (0.53 eV; always guessing the measured median gives 15%), too strong in 21 of 26, with the right sign in 48 of 62 changes over 0.1 eV. Whether the flat cluster of six is the lower gave the observed wetting in 50 of 59 pairs, and wrongly said 'wets' in 9 and 'does not wet' in 0, while guessing that metals alone are wetted gets 50. No nitride, silica or passivated face was among these. The search can miss a form's lowest cluster, and the slab, its mesh or a sheet's cell can be too small. A search of twice the effort from another seed, on 25 random pairs whose surface mostly stays intact, ended over 0.1 eV lower for 8 of 129 structures and as much higher for 1 (by at most 1.2 eV, or 11% of that one's binding against free atoms). It found 6 forms that the first hadn't, and missed 3. With a denser mesh (and a metal one layer thicker) or a wider sheet, the binding per atom of 12 clusters of four against free atoms moved by at most 0.09 eV (2%). Heaped less flat moved by at most 0.11 eV (10% of its mean size), but for one case whose new search missed the lowest heap, by 2.0 eV."], "members": [{"member": "2 atoms", "note": "Its flat form's atoms differ in height by 1.4 Å, so that form isn't a level layer.", "r²SCAN+rVV10": 1.93, "PBEsol": 2.26, "rev-vdW-DF2": 2.1, "HSE06+D3(BJ)": 2.12}, {"member": "3 atoms", "note": "Its flat form's atoms differ in height by 1.5 Å, so that form isn't a level layer.", "r²SCAN+rVV10": 1.18, "PBEsol": 1.28, "rev-vdW-DF2": 1.13}, {"member": "4 atoms", "note": "Its flat form's atoms differ in height by 1.4 Å, so that form isn't a level layer.", "r²SCAN+rVV10": 1.85, "PBEsol": 2.08, "rev-vdW-DF2": 1.81}, {"member": "5 atoms", "note": "Its flat form's atoms differ in height by 1.4 Å, so that form isn't a level layer.", "r²SCAN+rVV10": 1.77, "PBEsol": 1.8, "rev-vdW-DF2": 1.55}, {"member": "6 atoms", "note": "Its flat form's atoms differ in height by 1.2 Å, so that form isn't a level layer.", "r²SCAN+rVV10": 2.53, "PBEsol": 2.66, "rev-vdW-DF2": 2.44}], "agreement": {"margin": 0.05, "all methods": {"on_each_member's_sign": {"agree": 5, "disagree": 0}, "on_each_pair's_order": {"agree": 10, "disagree": 0}}, "PBEsol against r²SCAN+rVV10": {"on_each_member's_sign": {"agree": 5, "disagree": 0}, "on_each_pair's_order": {"agree": 10, "disagree": 0}, "mean_difference": 0.164, "mean_absolute_difference_as_percent_of_the_mean_size": 8.9, "mean_absolute_difference_in_changes_between_members_as_percent_of_their_mean_size": 25.5}, "rev-vdW-DF2 against r²SCAN+rVV10": {"on_each_member's_sign": {"agree": 5, "disagree": 0}, "on_each_pair's_order": {"agree": 10, "disagree": 0}, "mean_difference": -0.046, "mean_absolute_difference_as_percent_of_the_mean_size": 6.2, "mean_absolute_difference_in_changes_between_members_as_percent_of_their_mean_size": 29.0}}}, {"quantity": "energy per atom over the bulk metal, in eV", "methods_and_checks": ["Slab DFT in our DFT code, on the lowest flat and heaped clusters that a search with learned potentials and DFT found. Each semilocal method relaxed those, and any hybrid's or VASP's values are single points. A positive binding is a gain. One that breaks or much stretches a bond of the slab counts as reacted, and is used only where no other was found, or where most clusters react. A cluster is heaped if an atom sits on top of others, or stands over 1.2 Å above one and clearly further from the slab, so an upright one counts. Any other is called flat, and can be tilted, puckered or even three-dimensional. Either may be a saddle. This method missed our own marks against measurements. In r²SCAN+rVV10, dimers' binding on metals had a median error of 47% (0.09 eV; always guessing the measured median gives 34%), too strong in 6 of 14, with the right sign in 10 of 11 changes over 0.1 eV. Lone atoms' binding, nearly all on metals, had a median error of 26% (0.53 eV; always guessing the measured median gives 15%), too strong in 21 of 26, with the right sign in 48 of 62 changes over 0.1 eV. Whether the flat cluster of six is the lower gave the observed wetting in 50 of 59 pairs, and wrongly said 'wets' in 9 and 'does not wet' in 0, while guessing that metals alone are wetted gets 50. No nitride, silica or passivated face was among these. The search can miss a form's lowest cluster, and the slab, its mesh or a sheet's cell can be too small. A search of twice the effort from another seed, on 25 random pairs whose surface mostly stays intact, ended over 0.1 eV lower for 8 of 129 structures and as much higher for 1 (by at most 1.2 eV, or 11% of that one's binding against free atoms). It found 6 forms that the first hadn't, and missed 3. With a denser mesh (and a metal one layer thicker) or a wider sheet, the binding per atom of 12 clusters of four against free atoms moved by at most 0.09 eV (2%). Heaped less flat moved by at most 0.11 eV (10% of its mean size), but for one case whose new search missed the lowest heap, by 2.0 eV."], "members": [{"member": "2 atoms", "note": "Its flat form's atoms differ in height by 1.4 Å, so that form isn't a level layer.", "r²SCAN+rVV10": 1.77, "PBEsol": 1.75, "rev-vdW-DF2": 1.48}, {"member": "3 atoms", "note": "Its flat form's atoms differ in height by 1.5 Å, so that form isn't a level layer.", "r²SCAN+rVV10": 1.7, "PBEsol": 1.69, "rev-vdW-DF2": 1.45}, {"member": "4 atoms", "note": "Its flat form's atoms differ in height by 1.4 Å, so that form isn't a level layer.", "r²SCAN+rVV10": 1.49, "PBEsol": 1.47, "rev-vdW-DF2": 1.27}, {"member": "5 atoms", "note": "Its flat form's atoms differ in height by 1.4 Å, so that form isn't a level layer.", "r²SCAN+rVV10": 1.39, "PBEsol": 1.39, "rev-vdW-DF2": 1.21}, {"member": "6 atoms", "note": "Its flat form's atoms differ in height by 1.2 Å, so that form isn't a level layer.", "r²SCAN+rVV10": 1.19, "PBEsol": 1.19, "rev-vdW-DF2": 1.03}], "agreement": {"margin": 0.04, "all methods": {"on_each_member's_sign": {"agree": 5, "disagree": 0}, "on_each_pair's_order": {"agree": 9, "disagree": 0, "too_close_to_tell": 1}}, "PBEsol against r²SCAN+rVV10": {"on_each_member's_sign": {"agree": 5, "disagree": 0}, "on_each_pair's_order": {"agree": 10, "disagree": 0}, "mean_difference": -0.01, "mean_absolute_difference_as_percent_of_the_mean_size": 0.7, "mean_absolute_difference_in_changes_between_members_as_percent_of_their_mean_size": 4.1}, "rev-vdW-DF2 against r²SCAN+rVV10": {"on_each_member's_sign": {"agree": 5, "disagree": 0}, "on_each_pair's_order": {"agree": 9, "disagree": 0, "too_close_to_tell": 1}, "mean_difference": -0.22, "mean_absolute_difference_as_percent_of_the_mean_size": 14.6, "mean_absolute_difference_in_changes_between_members_as_percent_of_their_mean_size": 22.4}}}, {"quantity": "heaped less flat, for the whole cluster (positive if flat is lower), in eV", "methods_and_checks": ["Slab DFT in our DFT code, on the lowest flat and heaped clusters that a search with learned potentials and DFT found. Each semilocal method relaxed those, and any hybrid's or VASP's values are single points. A positive binding is a gain. One that breaks or much stretches a bond of the slab counts as reacted, and is used only where no other was found, or where most clusters react. A cluster is heaped if an atom sits on top of others, or stands over 1.2 Å above one and clearly further from the slab, so an upright one counts. Any other is called flat, and can be tilted, puckered or even three-dimensional. Either may be a saddle. This method missed our own marks against measurements. In r²SCAN+rVV10, dimers' binding on metals had a median error of 47% (0.09 eV; always guessing the measured median gives 34%), too strong in 6 of 14, with the right sign in 10 of 11 changes over 0.1 eV. Lone atoms' binding, nearly all on metals, had a median error of 26% (0.53 eV; always guessing the measured median gives 15%), too strong in 21 of 26, with the right sign in 48 of 62 changes over 0.1 eV. Whether the flat cluster of six is the lower gave the observed wetting in 50 of 59 pairs, and wrongly said 'wets' in 9 and 'does not wet' in 0, while guessing that metals alone are wetted gets 50. No nitride, silica or passivated face was among these. The search can miss a form's lowest cluster, and the slab, its mesh or a sheet's cell can be too small. A search of twice the effort from another seed, on 25 random pairs whose surface mostly stays intact, ended over 0.1 eV lower for 8 of 129 structures and as much higher for 1 (by at most 1.2 eV, or 11% of that one's binding against free atoms). It found 6 forms that the first hadn't, and missed 3. With a denser mesh (and a metal one layer thicker) or a wider sheet, the binding per atom of 12 clusters of four against free atoms moved by at most 0.09 eV (2%). Heaped less flat moved by at most 0.11 eV (10% of its mean size), but for one case whose new search missed the lowest heap, by 2.0 eV."], "members": [{"member": "3 atoms", "note": "Its flat form's atoms differ in height by 1.5 Å, so that form isn't a level layer.", "r²SCAN+rVV10": 0.29, "PBEsol": 0.3, "rev-vdW-DF2": 0.24}, {"member": "4 atoms", "note": "Its flat form's atoms differ in height by 1.4 Å, so that form isn't a level layer.", "r²SCAN+rVV10": 0.51, "PBEsol": 0.58, "rev-vdW-DF2": 0.4, "HSE06+D3(BJ)": 0.47}, {"member": "5 atoms", "note": "Its flat form's atoms differ in height by 1.4 Å, so that form isn't a level layer.", "r²SCAN+rVV10": 0.35, "PBEsol": 0.3, "rev-vdW-DF2": 0.31}, {"member": "6 atoms", "note": "Its flat form's atoms differ in height by 1.2 Å, so that form isn't a level layer.", "r²SCAN+rVV10": 0.5, "PBEsol": 0.45, "rev-vdW-DF2": 0.45, "HSE06+D3(BJ)": 0.25}], "agreement": {"margin": 0.05, "all methods": {"on_each_member's_sign": {"agree": 4, "disagree": 0}, "on_each_pair's_order": {"agree": 4, "disagree": 0, "too_close_to_tell": 2}}, "PBEsol against r²SCAN+rVV10": {"on_each_member's_sign": {"agree": 4, "disagree": 0}, "on_each_pair's_order": {"agree": 4, "disagree": 0, "too_close_to_tell": 2}, "mean_difference": -0.005, "mean_absolute_difference_as_percent_of_the_mean_size": 10.9, "mean_absolute_difference_in_changes_between_members_as_percent_of_their_mean_size": 51.9}, "rev-vdW-DF2 against r²SCAN+rVV10": {"on_each_member's_sign": {"agree": 4, "disagree": 0}, "on_each_pair's_order": {"agree": 5, "disagree": 0, "too_close_to_tell": 1}, "mean_difference": -0.0625, "mean_absolute_difference_as_percent_of_the_mean_size": 15.2, "mean_absolute_difference_in_changes_between_members_as_percent_of_their_mean_size": 25.9}, "HSE06+D3(BJ) against r²SCAN+rVV10": {"on_each_member's_sign": {"agree": 2, "disagree": 0}, "on_each_pair's_order": {"agree": 0, "disagree": 0, "too_close_to_tell": 1}, "mean_difference": -0.145, "mean_absolute_difference_as_percent_of_the_mean_size": 28.7, "mean_absolute_difference_in_changes_between_members_as_percent_of_their_mean_size": null}}}]}